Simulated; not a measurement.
{"formula": "NiVTe5", "space_group": "Cmcm", "property": "Bader charges", "method": {"name": "r²SCAN+rVV10, with Bader's analysis of the density", "program": "our DFT code", "known_error": "In our tests on over 100 crystals, our DFT code's and VASP's mean charges of an element differed by 0.01 e in the median, and by about 0.3 e at most, in perchlorates, where our DFT code's match a calculation with all the electrons."}, "notes": ["Sites are numbered by element in the order of the structure's list, and are given only where an element's atoms differ by 0.05 e or more.", "A Bader charge is not an oxidation state: in a salt it's usually smaller, and in an alloy it also counts how the atoms share the space.", "Our own script averages the atoms' charges, and gives any maximum of the density on a bond between two like atoms of a non-metal or metalloid to those atoms.", "Electrons between the atoms, as in an electride, count as an atom's unless the density has a maximum there.", "The values leave out spin–orbit coupling.", "The remaining notes are on the crystal's structure and ground state.", "r²SCAN+rVV10 can give a metal moments that are too large, or that the real one lacks, and can choose the wrong order."], "values": {"mean_charges_e": {"Ni": 0.01, "V": 1.13, "Te": -0.23}, "charges_of_unlike_sites_e": {"Te1": -0.36, "Te2": -0.3, "Te3": -0.09}, "mean_basin_volumes_Å3": {"Ni": 12.4, "V": 10.9, "Te": 30.8}}, "structure": {"cell": {"a": 3.633, "b": 12.979, "c": 15.016}, "sites": [["Ni", "4a", 0, 0, 0], ["V", "4c", 0, 0.4865, 0.25], ["Te", "4c", 0, 0.8297, 0.25], ["Te", "8f", 0, 0.0981, 0.1461], ["Te", "8f", 0, 0.3937, 0.0772]], "relaxed_in": "r²SCAN+rVV10", "starting_structure": "a guess, made by putting other elements into another crystal's structure, and relaxing or resizing it with learned potentials"}, "ground_state": {"method": "r²SCAN+rVV10", "program": "our DFT code", "energy_above_hull_meV_per_atom": 77, "magnetic_order": "antiferromagnetic"}, "run_times": {"this_property": ["Our DFT code, r²SCAN+rVV10 single point with Bader charges (28 atoms, 160 k-points, spin-polarised): 4.3 min on 16 vCPUs (AMD EPYC)."]}}